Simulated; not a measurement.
{"material": "Cmc2₁ Bi₂SiO₅(100) on F-43m ZnS(100)", "family": "junctions of semiconductors and insulators", "design": {"substrate": "ZnS", "film": "Bi2SiO5", "fit": 1}, "method": "One abrupt interface between two stoichiometric slabs in vacuum, at 0 K, with the film strained to the substrate. Indices are on the axes of each space group's standard setting. Each crystal was relaxed beforehand in r²SCAN+rVV10 in VASP. The learned potential PET-MAD ranked its faces and endings, and with D3 chose the arrangement, and but for magnetic metals and some other magnets set the film's thinning and inner displacements and each slab's far face, which DFT holds as they are. r²SCAN+rVV10 in our DFT code (PAW, 480 eV, dipole correction) relaxed up to 6 Å on each side of the interface, and the same atoms of each slab alone, for up to three pairs of endings. The values are those of the pair with the highest work of separation less the cost of its two cuts, which is the potential's less what the bare slabs gain in DFT. That pair's bare film is then compared, by its shape, with a table, made once beforehand, of the substrates that this library's calculations relaxed for the same cut of its face. Here the most like of them lies clearly above the lowest in a cell that tiles this one, of those with no more paired anions. So the film is also started from that lowest slab, strained to fit, and relaxed and run in the same way as the search's. It ends 0.06 J/m² lower, so the work of separation, the film's bare levels and the dipole are that film's. The field that carries the film's band edges to the interface in the joined cell is still fitted with the search's own film. Band edges are those of the unstrained bulk crystals in HSE06, plus any spin–orbit shift, lined up by the atoms' potentials in each slab's middle, and followed to the interface along any field there. The spin–orbit shifts of Bi₂SiO₅ are HSE06's own, on that build. They're how far the whole zone's edges move, against the mean potential, when the coupling is turned on. The spin–orbit shifts of ZnS are from r²SCAN in VASP.", "check_against_measurements": {"summary": "The valence offsets were compared with published measurements on 103 pairs, whatever face was measured, and the conduction offsets on 40, many of them derived from measured gaps. They were 0.91 and 0.93 eV off (root mean square). Half of the valence offsets were within 0.38 eV, but 19 missed by over 1 eV, and the worst by 3.9 eV. Sorted afterwards, those with a face that is said to be made neutral by a partly filled plane, or with a warning of a field, did no better than predicting no change, and those with a gap of over 6 eV were about 1.2 eV off. The work and the dipole are unchecked. About a fifth of the library was added after this comparison: most of its magnets, ordered alloys and semimetals, every crystal of over 24 atoms, and those with Pr, Nd or a noble gas.", "properties": {"valence offset": {"bar": "missed, with a mean error in a change of 0.92 eV, against a bar of 0.35 and 1.76 for predicting no change", "least_change_taken_as_resolved": "0.95 eV"}, "conduction offset": {"bar": "missed, with a mean error in a change of 0.70 eV, against a bar of 0.35 and 1.42 for predicting no change", "least_change_taken_as_resolved": "0.95 eV"}}}, "known_limit": "Our DFT code often warns that a k-mesh, which is shifted off Γ, lacks the crystal's symmetry. For 107 bulk crystals with that warning, the HSE06 gaps were within 0.1 eV of VASP's. Its effect on the slabs is untested.", "warnings": ["Nothing tests how far the two crystals would react in time, or whether this interface could be grown. Other faces, endings or oxygen contents can give very different values."], "caution": "Some of these results are doubtful; see the notes after them.", "substrate": {"formula": "ZnS", "space_group": "F-43m", "lattice_lengths_A": [5.37, 5.37, 5.37], "face": "(100)", "cells_in_the_ending": 2, "outer_planes_before_relaxing": "S, Zn₂ at 1.3 Å, S₂ at 2.7 Å", "on_the_relaxed_bare_face": "each element's outermost atom lies at a depth of 0.0 Å for S and 1.6 Å for Zn", "hse06_gap_eV": 3.4, "r2scan_rvv10_gap_without_spin_orbit_coupling_eV": 2.7, "spin_orbit_coupling_included": true, "bare_ionisation_energy_eV": null, "bare_electron_affinity_eV": null}, "film": {"formula": "Bi2SiO5", "space_group": "Cmc2_1", "lattice_lengths_A": [15.134, 5.467, 5.31], "face": "(100)", "cells_in_the_ending": 1, "outer_planes_before_relaxing": "O₂, Bi₂ at 1.3 Å, O₂ at 2.4 Å (the cut goes through a plane of O₄, and leaves it partly filled, with O₂)", "on_the_relaxed_bare_face": "each element's outermost atom lies at a depth of 0.0 Å for O, 0.5 Å for Bi and 3.7 Å for Si", "note": "The lattice lengths are the unstrained crystal's, and the bare levels the strained film's.", "hse06_gap_eV": 3.65, "r2scan_rvv10_gap_without_spin_orbit_coupling_eV": 3.26, "spin_orbit_coupling_included": true, "bare_ionisation_energy_eV": null, "bare_electron_affinity_eV": null}, "fit": "1 cell of Bi₂SiO₅(100) on 2 of ZnS(100), with [010] along [001], in 28.8 Å² and 76 atoms; the film is strained by +1.1% and −1.8% in the plane and +0.7% along its normal", "values": {"valence_offset_eV": -1.58, "conduction_offset_eV": -1.33, "work_of_separation_J_per_m2": null, "shortest_distance_across_A": 1.98, "interface_dipole_eV": null, "alignment": "staggered (type II), with the lower conduction edge in Bi₂SiO₅ and the higher valence edge in ZnS"}, "standard_errors": {}, "definitions": {"valence_offset_eV": "The film's valence edge less the substrate's.", "conduction_offset_eV": "The film's conduction edge less the substrate's.", "work_of_separation_J_per_m2": "The energy to part the interface into two relaxed slabs, with the film still strained.", "shortest_distance_across_A": "The shortest distance between an atom of the substrate and one of the film.", "interface_dipole_eV": "How far joining raises the film's levels against the substrate's, from where a common vacuum level puts them."}, "search": ["ZnS(100) is made neutral by a partly filled outer plane, and ends, before relaxing and in 2 cells of its face, in S, Zn₂ at 1.3 Å, S₂ at 2.7 Å", "Bi₂SiO₅ ends, before relaxing and in one cell of its face, in O₂, Bi₂ at 1.3 Å, O₂ at 2.4 Å (the cut goes through a plane of O₄, and leaves it partly filled, with O₂)"], "other_endings": null, "bonding": "shortest distance across 1.98 Å (O–Zn, the film's atom first); contacts within 1.17 times their covalent radii and 0.7 Å of both atoms' shortest: O–Zn 10.4 per nm² at 1.98–2.18 Å, Bi–S 6.9 per nm² at 2.58–2.80 Å", "structure": {"cell_A": [[3.798, 3.798, 0.0], [-3.798, 3.798, 0.0], [0.0, 0.0, 56.0]], "symbols": "S Zn Zn S S Zn Zn S S Zn Zn S S Zn Zn S S Zn Zn S S Zn Zn S S Zn Zn S O O Bi Bi O O Si Si O O O O Bi Bi O O O O Bi Bi O O Si Si O O O O Bi Bi O O O O Bi Bi O O Si Si O O O O Bi Bi O O", "substrate_atoms": 28, "positions_from_the_learned_potential_A": [[-0.0, 1.9, 6.99], [-0.0, 0.45, 8.6], [-0.0, 3.35, 8.6], [1.89, 3.8, 9.87], [-1.9, 3.8, 9.87], [-1.88, 5.7, 11.22], [1.87, 5.7, 11.22], [-0.0, 1.9, 12.55], [-0.0, 5.7, 12.58], [-3.8, 3.8, 13.9], [0.0, 3.8, 13.9], [1.9, 3.8, 15.24], [-1.9, 3.8, 15.24], [1.9, 1.9, 16.59], [-1.9, 1.9, 16.59], [0.0, 1.9, 17.93], [0.0, 5.7, 17.93], [-3.8, 3.8, 19.27], [0.0, 3.8, 19.27], [1.91, 3.78, 20.62], [-1.91, 3.8, 20.58], [1.85, 1.86, 21.98], [-1.86, 1.93, 21.93], [-0.02, 1.99, 23.34], [0.02, 5.63, 23.22], [3.61, 3.77, 24.42], [0.26, 3.97, 24.84], [-2.02, 3.78, 25.63], [0.53, 5.07, 49.0], [3.21, 3.96, 49.01], [-1.03, 6.02, 48.03], [-1.53, 1.72, 48.03], [1.58, 3.98, 46.58], [0.51, 6.71, 46.58], [-2.64, 3.88, 45.46], [0.61, 3.33, 45.46], [0.7, 1.67, 45.67], [-0.98, 3.79, 45.67], [-3.0, 3.43, 43.95], [1.06, 3.68, 43.95], [-1.3, 1.79, 42.93], [-1.1, 5.8, 42.93], [2.71, 3.76, 41.66], [0.73, 5.58, 41.66], [-1.16, 3.68, 41.62], [0.81, 1.86, 41.61], [-2.99, 3.9, 40.34], [0.6, 3.7, 40.34], [-0.63, 1.91, 39.22], [-1.21, 5.12, 39.23], [-0.73, 5.76, 37.83], [-1.27, 1.43, 37.83], [2.64, 3.56, 37.83], [0.93, 5.65, 37.83], [-1.21, 5.12, 36.44], [-0.64, 1.91, 36.43], [0.59, 3.69, 35.31], [-3.0, 3.9, 35.32], [0.81, 1.86, 34.04], [-1.16, 3.68, 34.04], [0.74, 5.58, 34.0], [2.71, 3.76, 34.0], [-1.09, 5.8, 32.72], [-1.3, 1.8, 32.73], [1.14, 3.74, 31.73], [-3.09, 3.3, 31.57], [-2.6, 3.92, 30.17], [0.64, 3.37, 30.25], [0.76, 1.71, 30.08], [-0.94, 3.79, 30.09], [-3.12, 3.2, 28.8], [1.5, 4.02, 29.07], [-1.86, 1.87, 27.7], [-1.71, 5.83, 27.14], [2.07, 3.55, 25.64], [0.21, 5.11, 26.72]], "relaxed_positions_A": [[-0.0, 1.9, 6.99], [-0.0, 0.45, 8.6], [-0.0, 3.35, 8.6], [1.89, 3.8, 9.87], [-1.9, 3.8, 9.87], [-1.88, 5.7, 11.22], [1.87, 5.7, 11.22], [-0.0, 1.9, 12.55], [-0.0, 5.7, 12.58], [-3.8, 3.8, 13.9], [0.0, 3.8, 13.9], [1.9, 3.8, 15.24], [-1.9, 3.8, 15.24], [1.9, 1.9, 16.59], [-1.9, 1.9, 16.59], [0.0, 1.9, 17.93], [0.0, 5.7, 17.93], [-3.8, 3.8, 19.27], [0.0, 3.8, 19.27], [1.91, 3.79, 20.63], [-1.9, 3.81, 20.59], [1.86, 1.87, 21.98], [-1.86, 1.93, 21.94], [-0.01, 1.99, 23.36], [0.02, 5.63, 23.24], [3.61, 3.77, 24.44], [0.26, 3.96, 24.85], [-2.03, 3.79, 25.67], [0.5, 5.06, 48.97], [3.18, 3.95, 48.98], [-1.05, 6.01, 48.0], [-1.56, 1.71, 48.0], [1.55, 3.97, 46.55], [0.49, 6.7, 46.55], [-2.67, 3.87, 45.43], [0.59, 3.33, 45.43], [0.68, 1.66, 45.64], [-1.0, 3.78, 45.64], [-3.02, 3.42, 43.92], [1.03, 3.68, 43.92], [-1.33, 1.79, 42.9], [-1.12, 5.79, 42.9], [2.68, 3.75, 41.63], [0.71, 5.57, 41.63], [-1.19, 3.68, 41.59], [0.78, 1.85, 41.58], [-3.02, 3.89, 40.31], [0.57, 3.69, 40.31], [-0.66, 1.9, 39.19], [-1.24, 5.11, 39.2], [-0.76, 5.75, 37.8], [-1.3, 1.42, 37.8], [2.61, 3.55, 37.8], [0.9, 5.65, 37.8], [-1.24, 5.11, 36.41], [-0.66, 1.9, 36.4], [0.57, 3.68, 35.29], [-3.02, 3.89, 35.29], [0.78, 1.85, 34.01], [-1.19, 3.68, 34.01], [0.71, 5.57, 33.97], [2.68, 3.75, 33.97], [-1.12, 5.79, 32.69], [-1.33, 1.79, 32.7], [1.09, 3.73, 31.73], [-3.11, 3.31, 31.56], [-2.63, 3.92, 30.15], [0.61, 3.37, 30.24], [0.72, 1.71, 30.06], [-0.98, 3.79, 30.06], [-3.15, 3.18, 28.79], [1.48, 4.03, 29.08], [-1.85, 1.87, 27.69], [-1.66, 5.85, 27.17], [2.09, 3.57, 25.68], [0.22, 5.09, 26.72]], "largest_force_eV_per_A": 0.04}, "notes_on_the_results": {"warnings": ["ZnS's bare levels, and so the dipole, are those of its partly filled plane, and may be far from a real surface's. So may the line-up, where the crystals hardly bond.", "Bi₂SiO₅'s bare levels, and so the dipole, are those of its partly filled plane, and may be far from a real surface's. So may the line-up, where the crystals hardly bond.", "The crystals have begun to react or mix, and the values include that. These atoms have lost at least half of their shortest bonds to their own crystal, and are bonded to the other: 1 O of Bi₂SiO₅ (from Bi to Zn).", "Alone, the slab of Bi₂SiO₅ has rearranged, moving an atom of Bi by 2.2 Å. Its bare levels are that slab's, and the work is measured against it.", "The joined cell is the search's own, and wasn't started again from the lower bare film, so it may not be the lowest. A lower one would have a higher work, and could have another line-up and dipole.", "The comparison with measurements had each search's own bare slabs and joined cell, so it doesn't test a work that is found this way.", "The comparison with measurements had no search of the whole zone, and took every spin–orbit shift from r²SCAN, so it doesn't test how the edges of Bi₂SiO₅ are found here."], "why_null": "Values of bare_ionisation_energy_eV, bare_electron_affinity_eV, work_of_separation_J_per_m2, interface_dipole_eV and other_endings that aren't known to be sound are left out."}, "run_times": ["structure search with the learned potential PET-MAD and D3 (76 atoms): 190 s on 16 vCPUs (Intel Xeon).", "r²SCAN+rVV10 potentials and edges of a bulk crystal in our DFT code, 2 runs (2 to 16 atoms): 4 to 6 s each on 16 vCPUs (AMD EPYC).", "HSE06 band edges of a bulk crystal in our DFT code, 2 runs (2 to 16 atoms): 9 to 21 s each on 16 vCPUs (AMD EPYC, Intel Xeon).", "r²SCAN+rVV10 relaxation of a slab in our DFT code, 5 runs (28 to 76 atoms): 29 to 467 s each on 16 vCPUs (Intel Xeon).", "r²SCAN+rVV10 single point of a slab in our DFT code, 5 runs (28 to 76 atoms): 27 to 91 s each on 16 vCPUs (Intel Xeon).", "r²SCAN+rVV10 relaxation of the film that starts from the table's slab in our DFT code (48 atoms): 214 s on 16 vCPUs (Intel Xeon).", "r²SCAN+rVV10 single point of the film that starts from the table's slab in our DFT code (48 atoms): 47 s on 16 vCPUs (Intel Xeon).", "HSE06 band edges of ZnS, at listed points and over the zone, in our DFT code (2 atoms): 8 s on 16 vCPUs (AMD EPYC).", "HSE06 band edges of Bi₂SiO₅, at listed points and over the zone, in our DFT code (16 atoms): 19 s on 16 vCPUs (AMD EPYC).", "HSE06 band edges of Bi₂SiO₅ over the zone, without and with spin–orbit coupling, each started from r²SCAN, in our DFT code (16 atoms): 125 s on 16 vCPUs (Intel Xeon)."]}